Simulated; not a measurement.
{"formula": "Bi2MgO4", "space_group": "P4_2/mbc", "property": "lattice thermal conductivity", "of": {"temperature_K": 300}, "method": {"name": "harmonic phonons by finite displacements in r²SCAN", "program": "Our DFT code for the forces and phonopy 4.13 for the interpolation, with our own scripts for the force constants and sums", "known_error": "In our tests of r²SCAN, 11 of 136 crystals with a measured structure had an imaginary mode, and in 7 crystals whose lowest mode was at 20i to 73i cm⁻¹, VASP's lay within 9 cm⁻¹ of it."}, "notes": ["The vibrations are calculated without spin–orbit coupling, which can shift them with such heavy atoms.", "The remaining notes are on the crystal's structure and ground state.", "With spin–orbit coupling a gap in r²SCAN is usually too narrow, so it needn't be nearer the real one than the gap without."], "caution": "Some of these results are doubtful; see the notes after them.", "structure": {"cell": {"a": 8.553, "c": 6.183}, "sites": [["Bi", "8h", 0.1612, 0.1697, 0], ["Mg", "4d", 0, 0.5, 0.25], ["O", "8g", 0.173, 0.673, 0.25], ["O", "8h", 0.1392, 0.4085, 0]], "relaxed_in": "r²SCAN", "starting_structure": "a guess, made by putting other elements into another crystal's structure, and relaxing or resizing it with learned potentials"}, "values": {"conductivity_W_per_m_K": null}, "ground_state": {"method": "r²SCAN", "program": "our DFT code", "energy_above_hull_meV_per_atom": 10, "magnetic_order": "none"}, "notes_on_the_results": {"notes": ["No conductivity was calculated, since the Boltzmann equation needs every phonon to be real.", "There are imaginary modes at 2 of the 6 wavevectors that were calculated. The lowest calculated mode is 13i cm⁻¹ at X. It has 59% of its kinetic energy on Bi and 36% on O. O moves furthest. So the crystal would probably distort at 0 K, unless zero-point motion prevents it. Heat can make such a structure stable, which harmonic phonons can't show.", "The remaining notes are on the crystal's structure and ground state.", "Learned potentials relaxed some other structures of this formula and put them higher, and DFT didn't calculate them, so one may still be lower.", "Without spin–orbit coupling, a wide gap in r²SCAN of an oxide of Bi is typically within about 10% of the measured edge of absorption."]}, "run_times": {"this_property": ["Our DFT code, r²SCAN single point (28 atoms, 64 k-points): 46 s on 4 vCPUs (AMD EPYC).", "Our DFT code, r²SCAN single point, 57 runs: from 22 s (28 atoms, 64 k-points) to 3.6 min (56 atoms, 32 k-points) on 16 vCPUs (AMD EPYC), summing to 72 min.", "Our DFT code, r²SCAN DFPT permittivity and Born charges with their ground state (28 atoms, 54 k-points, further k-points of its own for the field's response): 38 s on 16 vCPUs (AMD EPYC).", "phonopy, phonon spectrum and thermal properties from given force constants (28 atoms): 5 s on 4 vCPUs (AMD EPYC).", "phonopy, phonon density of states from given force constants (28 atoms): 2 s on 4 vCPUs (AMD EPYC).", "Together these used 20 vCPU-hours."]}}